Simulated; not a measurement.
{"subject": "Diffusion of Cl in place of Ir, with one Ir vacancy, along the Σ3 (111)[1-10] symmetric tilt boundary of IrAl (CsCl type)", "series": ["Vacancies, alone or with a guest, diffusing along the Σ3 (111)[1-10] symmetric tilt boundary of IrAl (CsCl type), in which the moving element changes", "Diffusion of Cl in place of Ir, with one Ir vacancy, along grain boundaries of IrAl (CsCl type), in which the boundary changes"], "method": "Plane-wave PAW r²SCAN, at a cutoff of 570 eV, with no spin–orbit coupling, zero-point energy, tunnelling or entropy. The periodic cell has 128 sites and one defect, 8.5 Å from its images. Its size is fixed, as are the atoms at its second boundary, 14.5 Å away. The perfect crystal's cell has 128 sites, and meshes that are about as dense. The perfect crystal's lowest form was also relaxed in r²SCAN in a cell of 432 sites. That changes its lowest energy by -0.43 eV in r²SCAN, and the segregation energies count from there. PBEsol and RPBE take r²SCAN's change. The perfect crystal's barriers are still the smaller cell's. A learned potential proposed the defect's forms and the hops between them, some of several atoms at once, within about 4.5 Å of the boundary. An optimiser of ours then relaxed on r²SCAN's forces the forms that might be lowest, and the forms and saddles of the lowest routes, aiming at 0.03 eV/Å, on 6 k-points and with a Gaussian smearing of 0.25 eV. Those runs had no spin. It passed by those of the host's hops that the potential, corrected by the case's DFT results, put about 0.3 eV or more under their route's top. For some lesser hop it found only a path that stays under the route's top, and no saddle. Hops in which atoms pass from site to site in a ring round the cell, or that take an antisite about half its width from the rest of the defect, were left out. Each relaxed hop was traced from end to end, in steps that move no atom by more than about 1 Å, so a short one may have no points but its ends and its top. No frequencies were calculated. Each energy is a single point on 32 k-points, with a search for lower electronic states, extrapolated from a smearing of 0.15 eV. There the program solves a few k-points and interpolates to the rest, and the search's trials take a coarser mesh. The other methods are such single points on r²SCAN's deciding structures, on 32 k-points, scaled to their own volume of IrAl: PBEsol (390 eV, lengths × 0.9984) and RPBE (390 eV, lengths × 1.0128). Lengths, charges and moments are r²SCAN's. A route is a chain of hops that carries Cl on without end, at least partly along the named direction, and its migration barrier is its highest point over that defect's lowest form. A guest and its vacancy or extra atom travel together, within about half the cell's width, so routes on which they part are left out. Of the host's atoms only Ir was sent from site to site, so forms and routes with antisites weren't sought, though any that turned up count. They could raise or lower the barrier. Each migration barrier counts from the lowest state in its own cell, so where the boundary binds the mover it can have a higher one than the crystal and still carry more.", "known_errors": "In random cases without a gap, a second search, twice as hard and on another potential, changed the easiest direction's value by 0.03 eV on average (2% of the mean value), and by over 0.1 eV in 4 of 32, and the other direction's by 0.02 eV on average (1% of the mean value), and by over 0.1 eV in 3 of 32. In tests, mostly of metals' grain boundaries, a new search in a cell of about twice the area changed the easiest direction's value by 0.15 eV on average (8% of the mean value), and by over 0.1 eV in 7 of 12, and the other direction's by 0.13 eV on average (6% of the mean value), and by over 0.1 eV in 3 of 11. One ordered boundary or interface at 0 K isn't a real one, which is more disordered and has many routes. Perfect IrAl is barely stable against vacancies, and in r²SCAN slightly unstable. ", "lab_check": "Too few measurements could be compared to pass or fail our migration barriers in conducting compounds. The mean error of r²SCAN was 1.56 eV for 3 loosely measured activation energies of guests in films of TiN (205% of their size, with all of ours too high). Such measurements disagree widely, and a film may have open gaps between its grains.", "clean_boundary": {"method": "r²SCAN", "crystal": "CsCl type", "sigma": 3, "disorientation_deg": 60.0, "energy_J_m2": 1.556, "excess_volume_A": 0.63, "work_of_separation_J_m2": 3.53, "roomiest_hole_radius_A": 2.11, "roomiest_hole_radius_in_the_bulk_A": 1.67, "repeat_in_coincidence_cells": 1, "found_by": "A search of 949 trials on interatomic potentials, ranked by the learned PET-MAD, varied the grains' slide, the boundary's number of atoms and its repeat, at the crystal's composition. r²SCAN relaxed the lowest candidates, and this is the lowest of those that ended soundly, or the simplest that ties with it."}, "doubts": ["At the boundary a lone Ir vacancy's lowest route passes through antisites in r²SCAN. Those weren't sought systematically beside the guest, so the guest's barrier may be too high, and its values don't compare with that vacancy's.", "Some of these results are doubtful; see the notes after them."], "in_the_perfect_crystal": [{"defect": "Cl in place of Ir, with one Ir vacancy", "searched": {"PET-MAD": {"starts": 20, "forms": 9, "paths": 67}, "r²SCAN": {"forms": 2, "paths": 1, "further_tops_looked_at": 2}}, "forms": [{"form": "A", "Cl": {"neighbours_A": {"Al": [2.28, 2.28, 2.28, 2.29]}, "next_atom_beyond_those_A": 3.15, "Voronoi_volume_A3": 15.4, "from_the_nearest_Ir_site_A": 1.0, "Bader_charge_e": -1.2}, "emptiest_Ir_site_before_it_was_emptied": {"neighbours_A": {"Al": [2.59, 2.59, 2.59, 2.59, 2.59, 2.59, 2.59, 2.59], "Ir": [2.99, 2.99, 2.99, 2.99, 2.99, 2.99]}, "next_atom_beyond_those_A": 4.23, "Voronoi_volume_A3": 13.4}, "nearest_atom_to_that_site_now_A": 1.99, "Cl_to_that_A": 1.99, "over_the_lowest_form_eV": {"r²SCAN": 0.0}}, {"form": "B", "Cl": {"neighbours_A": {"Al": [2.31, 2.34, 2.51, 2.54], "Ir": [2.49]}, "next_atom_beyond_those_A": 2.84, "Voronoi_volume_A3": 13.7, "from_the_nearest_Ir_site_A": 0.6, "Bader_charge_e": -1.05}, "emptiest_Ir_site_before_it_was_emptied": {"neighbours_A": {"Al": [2.59, 2.59, 2.59, 2.59, 2.59, 2.59, 2.59, 2.59], "Ir": [2.99, 2.99, 2.99, 2.99, 2.99, 2.99]}, "next_atom_beyond_those_A": 4.23, "Voronoi_volume_A3": 13.4}, "nearest_atom_to_that_site_now_A": 2.38, "Cl_to_that_A": 3.95, "over_the_lowest_form_eV": {"r²SCAN": 1.44}}], "main_hops": [{"hop": 1, "between_forms": ["B", "A"], "atoms_that_move_A": [["Ir", 3.01]], "Ir_at_the_top": {"neighbours_A": {"Al": [2.23, 2.34, 2.38, 2.54], "Cl": [2.33]}, "next_atom_beyond_those_A": 2.99, "Voronoi_volume_A3": 15.3, "Bader_charge_e": -1.85}, "top_over_its_two_ends_eV": {"r²SCAN": [3.48, 4.92]}, "top_over_the_lowest_form_eV": {"r²SCAN": 4.92}}], "lowest_route_in_any_direction": {"hops_in_a_repeat": 9, "repeat_A": 2.99, "highest_hop": 1, "migration_barrier_eV": {"r²SCAN": 4.92, "PBEsol": 4.72, "RPBE": 4.41}}}], "at_the_boundary": [{"defect": "Cl in place of Ir, with one Ir vacancy", "searched": {"PET-MAD": {"starts": 43, "forms": 24, "paths": 81}, "r²SCAN": {"forms": 3, "paths": 3, "further_tops_looked_at": 1}}, "forms": [{"form": "A", "Cl": {"height_A": 0.0, "neighbours_A": {"Al": [2.45]}, "next_atom_beyond_those_A": 3.06, "Voronoi_volume_A3": 22.4, "from_the_nearest_Ir_site_A": 1.33, "Bader_charge_e": -0.96}, "emptiest_Ir_site_before_it_was_emptied": {"height_A": 1.29, "neighbours_A": {"Al": [2.5, 2.53, 2.53, 2.53, 2.76, 2.76, 2.76], "Ir": [2.58, 2.97, 2.97, 2.97]}, "next_atom_beyond_those_A": 4.07, "Voronoi_volume_A3": 14.3}, "nearest_atom_to_that_site_now_A": 1.33, "Cl_to_that_A": 1.33, "over_the_lowest_form_eV": {"r²SCAN": 0.0}}, {"form": "B", "Cl": {"height_A": 0.61, "neighbours_A": {"Ir": [2.27], "Al": [2.34, 2.49]}, "next_atom_beyond_those_A": 2.75, "Voronoi_volume_A3": 17.4, "from_the_nearest_Ir_site_A": 1.07, "Bader_charge_e": -0.89}, "emptiest_Ir_site_before_it_was_emptied": {"height_A": 1.29, "neighbours_A": {"Al": [2.5, 2.53, 2.53, 2.53, 2.76, 2.76, 2.76], "Ir": [2.58, 2.97, 2.97, 2.97]}, "next_atom_beyond_those_A": 4.07, "Voronoi_volume_A3": 14.3}, "nearest_atom_to_that_site_now_A": 2.33, "Cl_to_that_A": 4.12, "over_the_lowest_form_eV": {"r²SCAN": 2.09}}], "main_hops": [{"hop": 1, "between_forms": ["B", "B"], "atoms_that_move_A": [["Cl", 3.23], ["Al", 1.15]], "Cl_at_the_top": {"height_A": 0.07, "neighbours_A": {"Al": [2.23, 2.35, 2.37], "Ir": [2.51]}, "next_atom_beyond_those_A": 2.9, "Voronoi_volume_A3": 17.9, "Bader_charge_e": -1.01}, "top_over_its_two_ends_eV": {"r²SCAN": [1.14, 1.14]}, "top_over_the_lowest_form_eV": {"r²SCAN": 3.22}}], "lowest_route_along_[1-10]": {"hops_in_a_repeat": 9, "repeat_A": {"[1-10]": 2.12, "[11-2]": 3.66}, "highest_hop": 1, "migration_barrier_eV": {"r²SCAN": 3.22, "PBEsol": 3.1, "RPBE": 2.98}}, "lowest_route_along_[11-2]": {"hops_in_a_repeat": 9, "repeat_A": {"[1-10]": 2.12, "[11-2]": 3.66}, "highest_hop": 1, "migration_barrier_eV": {"r²SCAN": 3.22, "PBEsol": 3.1, "RPBE": 2.98}}}], "result": {"in the perfect crystal": {"migration_barrier_eV": {"r²SCAN": 4.92, "PBEsol": 4.72, "RPBE": 4.41}}, "along [1-10]": {"migration_barrier_eV": {"r²SCAN": 3.22, "PBEsol": 3.1, "RPBE": 2.98}}, "along [11-2]": {"migration_barrier_eV": {"r²SCAN": 3.22, "PBEsol": 3.1, "RPBE": 2.98}}, "segregation_energy_eV_negative_if_bound": {"r²SCAN": -2.41, "PBEsol": -2.13, "RPBE": -2.17}, "easiest_top_over_the_lowest_state_in_the_perfect_crystal_eV": {"r²SCAN": 0.81, "PBEsol": 0.97, "RPBE": 0.81}, "easiest_direction_less_the_perfect_crystal_eV": {"r²SCAN": -1.69, "PBEsol": -1.62, "RPBE": -1.43}, "agreement": "The methods agree on the sign. In r²SCAN, PBEsol and RPBE the migration barrier is lower along the boundary. They span 0.26 eV, or 15% of the largest.", "with_the_segregation_energy_counted": {"about": "That difference plus the segregation energy is the change in the activation energy of the flux that this defect carries, while it's dilute and in equilibrium with the perfect crystal. A strongly bound one soon fills its sites, and then gains less. Another defect may carry more.", "easiest_direction_less_the_perfect_crystal_eV": {"r²SCAN": -4.11, "PBEsol": -3.75, "RPBE": -3.6}, "agreement": "The methods agree on the sign. In r²SCAN, PBEsol and RPBE that flux has a lower activation energy along the boundary. They span 0.51 eV, or 12% of the largest."}, "log10_rates": {"about": "The common logarithm of (kT/h) exp(−E/kT), per second, with that migration barrier as E. The prefactor is assumed, and entropies and correlation are left out, so it may be off by a few powers of ten. It's for a defect that is already there.", "at_100_C": {"easiest direction": {"r²SCAN": -30.6, "PBEsol": -29.0, "RPBE": -27.4, "spread": 3.2}, "perfect crystal": {"r²SCAN": -53.6, "PBEsol": -50.9, "RPBE": -46.7, "spread": 6.9}}, "at_400_C": {"easiest direction": {"r²SCAN": -11.0, "PBEsol": -10.1, "RPBE": -9.2, "spread": 1.8}, "perfect crystal": {"r²SCAN": -23.7, "PBEsol": -22.2, "RPBE": -19.9, "spread": 3.8}}}}, "structures": {"of": "Cl in place of Ir, with one Ir vacancy, at the boundary, relaxed in r²SCAN", "cell_A": [[8.4672, 0.0, 0.0], [4.2336, 7.3328, 0.0], [0.0, 0.0, 28.9184]], "boundary_at_z_A": 14.46, "symbols": "Al Al Al Al Al Al Al Al Al Al Al Al Ir Ir Ir Ir Ir Ir Ir Ir Al Al Al Al Al Al Al Al Al Al Al Al Al Al Al Al Al Al Al Al Al Al Al Al Al Al Al Al Al Al Al Al Al Al Al Al Al Al Al Al Al Al Al Al Al Al Al Al Al Al Al Al Ir Ir Ir Ir Ir Ir Ir Ir Ir Ir Ir Ir Ir Ir Ir Ir Ir Ir Ir Ir Ir Ir Ir Ir Ir Ir Ir Ir Ir Ir Ir Ir Ir Ir Ir Ir Ir Ir Ir Ir Ir Ir Ir Ir Ir Ir Ir Ir Ir Ir Ir Ir Ir Ir Cl", "lowest_form_A": [[3.18, 0.61, 0.0], [1.06, 1.83, 1.96], [1.06, 1.83, 26.96], [5.29, 4.28, 0.0], [3.18, 5.5, 1.96], [3.18, 5.5, 26.96], [7.41, 0.61, 0.0], [5.29, 1.83, 1.96], [5.29, 1.83, 26.96], [9.53, 4.28, 0.0], [7.41, 5.5, 1.96], [7.41, 5.5, 26.96], [3.18, 3.06, 1.29], [3.18, 3.06, 27.63], [5.29, 6.72, 1.29], [5.29, 6.72, 27.63], [7.41, 3.06, 1.29], [7.41, 3.06, 27.63], [9.53, 6.72, 1.29], [9.53, 6.72, 27.63], [3.18, 3.06, 3.78], [3.18, 0.61, 5.49], [1.06, 1.83, 7.22], [3.18, 3.05, 8.95], [3.18, 0.61, 10.83], [1.07, 1.83, 12.42], [3.18, 3.41, 14.46], [1.07, 1.83, 16.5], [3.18, 0.61, 18.09], [3.18, 3.05, 19.97], [1.06, 1.83, 21.7], [3.18, 0.61, 23.43], [3.18, 3.06, 25.14], [5.29, 6.72, 3.78], [5.3, 4.28, 5.48], [3.18, 5.5, 7.19], [5.3, 6.73, 8.96], [5.3, 4.28, 10.64], [3.18, 5.48, 12.34], [4.83, 6.45, 14.46], [3.18, 5.48, 16.57], [5.3, 4.28, 18.28], [5.3, 6.73, 19.96], [3.18, 5.5, 21.72], [5.3, 4.28, 23.44], [5.29, 6.72, 25.14], [7.41, 3.06, 3.78], [7.41, 0.61, 5.48], [5.29, 1.83, 7.22], [7.41, 3.06, 8.96], [7.41, 0.61, 10.64], [5.28, 1.83, 12.42], [7.41, 3.02, 14.46], [5.28, 1.83, 16.5], [7.41, 0.61, 18.28], [7.41, 3.06, 19.96], [5.29, 1.83, 21.7], [7.41, 0.62, 23.44], [7.41, 3.06, 25.14], [9.52, 6.72, 3.78], [9.52, 4.28, 5.48], [7.41, 5.5, 7.22], [9.52, 6.73, 8.96], [9.53, 4.28, 10.64], [7.41, 5.5, 12.42], [10.0, 6.46, 14.46], [7.41, 5.5, 16.5], [9.53, 4.28, 18.28], [9.52, 6.73, 19.96], [7.41, 5.5, 21.7], [9.52, 4.28, 23.44], [9.52, 6.72, 25.14], [3.18, 0.61, 2.96], [1.06, 1.83, 4.65], [3.18, 3.06, 6.36], [3.18, 0.61, 8.08], [1.07, 1.83, 9.78], [3.18, 3.05, 11.46], [3.18, 3.05, 17.46], [1.07, 1.83, 19.14], [3.18, 0.61, 20.84], [3.18, 3.06, 22.56], [1.06, 1.83, 24.27], [3.18, 0.61, 25.96], [5.29, 4.28, 2.96], [3.18, 5.5, 4.64], [5.29, 6.72, 6.36], [5.3, 4.28, 8.06], [3.18, 5.51, 9.72], [5.31, 6.73, 11.49], [5.3, 4.27, 13.13], [5.3, 4.27, 15.79], [5.31, 6.73, 17.42], [3.18, 5.51, 19.2], [5.3, 4.28, 20.86], [5.29, 6.72, 22.56], [3.18, 5.5, 24.27], [5.29, 4.28, 25.96], [7.41, 0.61, 2.96], [5.29, 1.83, 4.65], [7.41, 3.06, 6.36], [7.41, 0.62, 8.06], [5.28, 1.83, 9.78], [7.41, 3.06, 11.46], [7.41, 0.61, 13.12], [7.41, 0.61, 15.8], [7.41, 3.06, 17.45], [5.28, 1.83, 19.14], [7.41, 0.62, 20.86], [7.41, 3.06, 22.56], [5.29, 1.83, 24.27], [7.41, 0.61, 25.96], [9.52, 4.28, 2.96], [7.41, 5.5, 4.65], [9.53, 6.72, 6.36], [9.52, 4.28, 8.06], [7.41, 5.52, 9.78], [9.51, 6.73, 11.5], [9.53, 4.26, 13.13], [9.53, 4.27, 15.79], [9.51, 6.73, 17.42], [7.41, 5.52, 19.14], [9.52, 4.28, 20.86], [9.53, 6.72, 22.55], [7.41, 5.5, 24.27], [9.52, 4.28, 25.96], [3.18, 0.95, 14.46]], "top_of_the_easiest_route_A": [[3.18, 0.61, 0.0], [1.06, 1.83, 1.96], [1.06, 1.83, 26.96], [5.29, 4.28, 0.0], [3.18, 5.5, 1.96], [3.18, 5.5, 26.96], [7.41, 0.61, 0.0], [5.29, 1.83, 1.96], [5.29, 1.83, 26.96], [9.53, 4.28, 0.0], [7.41, 5.5, 1.96], [7.41, 5.5, 26.96], [3.18, 3.06, 1.29], [3.18, 3.06, 27.63], [5.29, 6.72, 1.29], [5.29, 6.72, 27.63], [7.41, 3.06, 1.29], [7.41, 3.06, 27.63], [9.53, 6.72, 1.29], [9.53, 6.72, 27.63], [3.19, 3.03, 3.78], [3.21, 0.57, 5.5], [1.11, 1.77, 7.22], [3.23, 2.97, 8.96], [3.25, 0.5, 10.84], [1.19, 1.71, 12.43], [3.16, 3.04, 14.4], [0.95, 2.01, 16.53], [3.12, 0.72, 18.26], [3.13, 3.14, 19.95], [1.02, 1.9, 21.71], [3.15, 0.66, 23.44], [3.16, 3.08, 25.14], [5.31, 6.7, 3.78], [5.32, 4.23, 5.49], [3.22, 5.43, 7.22], [5.35, 6.64, 8.94], [5.36, 4.16, 10.71], [3.34, 5.35, 12.5], [4.98, 7.35, 14.81], [3.13, 5.6, 16.54], [5.22, 4.39, 18.08], [5.24, 6.8, 19.97], [3.14, 5.56, 21.7], [5.26, 4.32, 23.42], [5.28, 6.75, 25.14], [7.43, 3.03, 3.78], [7.44, 0.57, 5.48], [5.33, 1.77, 7.23], [7.46, 2.97, 8.96], [7.47, 0.5, 10.61], [5.35, 1.66, 12.48], [7.52, 2.86, 14.31], [5.18, 2.18, 16.24], [7.34, 0.72, 18.3], [7.35, 3.14, 19.95], [5.25, 1.9, 21.68], [7.38, 0.66, 23.44], [7.39, 3.08, 25.14], [9.54, 6.7, 3.78], [9.56, 4.23, 5.48], [7.45, 5.44, 7.21], [9.58, 6.64, 8.98], [9.6, 4.18, 10.64], [7.47, 5.34, 12.29], [10.03, 6.53, 14.34], [7.39, 5.59, 16.62], [9.46, 4.39, 18.26], [9.47, 6.81, 19.95], [7.37, 5.56, 21.71], [9.5, 4.32, 23.44], [9.51, 6.75, 25.14], [3.19, 0.59, 2.97], [1.08, 1.8, 4.65], [3.21, 3.0, 6.37], [3.23, 0.54, 8.09], [1.13, 1.75, 9.77], [3.22, 2.93, 11.51], [3.04, 0.87, 15.78], [3.13, 3.19, 17.41], [1.01, 1.92, 19.17], [3.13, 0.68, 20.85], [3.14, 3.11, 22.55], [1.04, 1.87, 24.27], [3.16, 0.63, 25.96], [5.3, 4.26, 2.96], [3.2, 5.46, 4.65], [5.33, 6.67, 6.36], [5.35, 4.2, 8.08], [3.22, 5.4, 9.76], [5.37, 6.61, 11.4], [5.34, 3.97, 13.21], [5.22, 6.82, 17.42], [3.13, 5.58, 19.15], [5.25, 4.35, 20.84], [5.26, 6.78, 22.56], [3.15, 5.54, 24.27], [5.28, 4.3, 25.95], [7.42, 0.59, 2.96], [5.31, 1.8, 4.65], [7.44, 3.0, 6.36], [7.46, 0.55, 8.06], [5.34, 1.74, 9.81], [7.51, 2.94, 11.48], [7.58, 0.47, 13.06], [7.18, 0.78, 15.85], [7.32, 3.19, 17.42], [5.23, 1.94, 19.11], [7.36, 0.68, 20.86], [7.38, 3.11, 22.55], [5.27, 1.87, 24.26], [7.4, 0.63, 25.96], [9.54, 4.26, 2.96], [7.43, 5.47, 4.65], [9.56, 6.67, 6.37], [9.57, 4.2, 8.06], [7.48, 5.42, 9.76], [9.58, 6.62, 11.56], [9.6, 4.17, 13.16], [9.5, 4.41, 15.73], [9.44, 6.84, 17.45], [7.33, 5.59, 19.16], [9.48, 4.36, 20.85], [9.49, 6.78, 22.55], [7.38, 5.54, 24.27], [9.51, 4.3, 25.96], [2.59, -1.17, 14.39]]}, "notes_on_the_results": {"doubts": ["In the perfect crystal a lone Ir vacancy's lowest route passes through antisites in r²SCAN. Those weren't sought systematically beside the guest, so the guest's barrier may be too high, and its values don't compare with that vacancy's."]}, "run_times": ["search for forms and paths on the learned potential PET-MAD (127 atoms): 825 s on 16 vCPUs (Intel Xeon).", "force constants on the learned potential PET-MAD, from which DFT's optimiser starts, 4 runs (127 atoms): 34 to 74 s each on 8 vCPUs (Intel Xeon).", "r²SCAN relaxations of forms, paths and saddles in the DFT code, 4 runs (127 atoms): 14 to 117 s each on one H100.", "search for forms and paths on the learned potential PET-MAD, 7 runs (127 atoms): 2 to 1,301 s each on 8 vCPUs (AMD EPYC, Intel Xeon).", "r²SCAN single point, with a search for lower electronic states, in the DFT code, 9 runs (127 to 432 atoms): 35 to 110 s each on one H100.", "PBEsol stresses of the perfect crystal, for its lattice, in the DFT code (2 atoms): 8 s on 16 vCPUs (AMD EPYC).", "PBEsol single point, with a search for lower electronic states, in the DFT code, 4 runs (127 atoms): 19 to 21 s each on one H100.", "RPBE stresses of the perfect crystal, for its lattice, in the DFT code (2 atoms): 8 s on 16 vCPUs (AMD EPYC).", "RPBE single point, with a search for lower electronic states, in the DFT code, 4 runs (127 atoms): 19 to 24 s each on one H100.", "r²SCAN single point, with a search for lower electronic states, in the DFT code (128 atoms): 44 s on one H200.", "PBEsol single point, with a search for lower electronic states, in the DFT code, 2 runs (128 atoms): 88 to 211 s each on 16 vCPUs (AMD EPYC, Intel Xeon).", "RPBE single point, with a search for lower electronic states, in the DFT code, 2 runs (128 atoms): 63 to 185 s each on 16 vCPUs (AMD EPYC, AMD EPYC 9R45).", "r²SCAN relaxations of forms, paths and saddles in the DFT code, 4 runs (127 atoms): 438 to 2,655 s each on 8 vCPUs (AMD EPYC 9755).", "r²SCAN single point, with a search for lower electronic states, in the DFT code (128 atoms): 322 s on 16 vCPUs (AMD EPYC).", "r²SCAN relaxation (127 atoms): 201 s on 8 vCPUs (AMD EPYC 9755).", "r²SCAN relaxation (431 atoms): 23 s on one H100."]}